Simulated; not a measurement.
{"material": "P4₁2₁2 SiO₂(101) on R-3 ZnPtF₆(01-12)", "family": "junctions of semiconductors and insulators", "design": {"substrate": "ZnPtF6", "film": "SiO2 P4_12_12", "fit": 1}, "method": "One abrupt interface between two stoichiometric slabs in vacuum, at 0 K, with the film strained to the substrate. Indices are on the axes of each space group's standard setting. Each crystal was relaxed beforehand in r²SCAN+rVV10 in VASP. The learned potential PET-MAD ranked its faces and endings, and with D3 chose the arrangement, and but for magnetic metals and some other magnets set the film's thinning and inner displacements and each slab's far face, which DFT holds as they are. r²SCAN+rVV10 in our DFT code (PAW, 480 eV, dipole correction) relaxed up to 6 Å on each side of the interface, and the same atoms of each slab alone, for up to three pairs of endings. The values are those of the pair with the highest work of separation less the cost of its two cuts, which is the potential's less what the bare slabs gain in DFT. That pair's bare film is then compared, by its shape, with a table, made once beforehand, of the substrates that this library's calculations relaxed for the same cut of its face. Here the most like of them lies clearly above the lowest in a cell that tiles this one, of those with no more paired anions. So the film is also started from that lowest slab, strained to fit, and relaxed and run in the same way as the search's. It ends 0.24 J/m² lower, so the work of separation, the film's bare levels and the dipole are that film's. The field that carries the film's band edges to the interface in the joined cell is still fitted with the search's own film. Band edges are those of the unstrained bulk crystals in HSE06, plus any spin–orbit shift, lined up by the atoms' potentials in each slab's middle, and followed to the interface along any field there. The spin–orbit shifts of ZnPtF₆ are from r²SCAN in VASP.", "check_against_measurements": {"summary": "The valence offsets were compared with published measurements on 103 pairs, whatever face was measured, and the conduction offsets on 40, many of them derived from measured gaps. They were 0.91 and 0.93 eV off (root mean square). Half of the valence offsets were within 0.38 eV, but 19 missed by over 1 eV, and the worst by 3.9 eV. Sorted afterwards, those with a face that is said to be made neutral by a partly filled plane, or with a warning of a field, did no better than predicting no change, and those with a gap of over 6 eV were about 1.2 eV off. The work and the dipole are unchecked. About a fifth of the library was added after this comparison: most of its magnets, ordered alloys and semimetals, every crystal of over 24 atoms, and those with Pr, Nd or a noble gas.", "properties": {"valence offset": {"bar": "missed, with a mean error in a change of 0.92 eV, against a bar of 0.35 and 1.76 for predicting no change", "least_change_taken_as_resolved": "0.95 eV"}, "conduction offset": {"bar": "missed, with a mean error in a change of 0.70 eV, against a bar of 0.35 and 1.42 for predicting no change", "least_change_taken_as_resolved": "0.95 eV"}}}, "known_limit": "Our DFT code often warns that a k-mesh, which is shifted off Γ, lacks the crystal's symmetry. For 107 bulk crystals with that warning, the HSE06 gaps were within 0.1 eV of VASP's. Its effect on the slabs is untested.", "warnings": ["Nothing tests how far the two crystals would react in time, or whether this interface could be grown. Other faces, endings or oxygen contents can give very different values."], "caution": "Some of these results are doubtful; see the notes after them.", "substrate": {"formula": "ZnPtF6", "space_group": "R-3", "lattice_lengths_A": [4.885, 4.885, 13.763], "face": "(01-12)", "cells_in_the_ending": 1, "outer_planes_before_relaxing": "F, F₂ at 1.2 Å, ZnPt at 1.8 Å, F₂ at 2.4 Å (the cut goes through a plane of F₂, and leaves it partly filled, with F)", "on_the_relaxed_bare_face": "each element's outermost atom lies at a depth of 0.0 Å for F, 1.7 Å for Pt and 1.9 Å for Zn", "hse06_gap_eV": 4.27, "r2scan_rvv10_gap_without_spin_orbit_coupling_eV": 2.73, "spin_orbit_coupling_included": true, "bare_ionisation_energy_eV": 10.17, "bare_electron_affinity_eV": 5.9}, "film": {"formula": "SiO2", "space_group": "P4_12_12", "lattice_lengths_A": [4.954, 4.954, 6.855], "face": "(101)", "cells_in_the_ending": 1, "outer_planes_before_relaxing": "O, SiO at 1.5 Å, SiO₂ at 2.0 Å, SiO₂ at 2.5 Å", "on_the_relaxed_bare_face": "each element's outermost atom lies at a depth of 0.0 Å for O and 0.7 Å for Si", "note": "The lattice lengths are the unstrained crystal's, and the bare levels the strained film's.", "hse06_gap_eV": 7.56, "r2scan_rvv10_gap_without_spin_orbit_coupling_eV": 6.27, "spin_orbit_coupling_included": false, "bare_ionisation_energy_eV": 8.83, "bare_electron_affinity_eV": 1.27}, "fit": "2 cells of SiO₂(101) on 3 of ZnPtF₆(01-12), with [010] along [2-1-10], in 78.9 Å² and 240 atoms; the film is strained by −1.4% and −4.5% in the plane and −1.1% along its normal", "values": {"valence_offset_eV": 0.11, "conduction_offset_eV": 3.4, "work_of_separation_J_per_m2": 1.42, "shortest_distance_across_A": 1.57, "interface_dipole_eV": -1.23, "alignment": "between types I and II, as the two valence edges are nearly level"}, "standard_errors": {}, "definitions": {"valence_offset_eV": "The film's valence edge less the substrate's.", "conduction_offset_eV": "The film's conduction edge less the substrate's.", "work_of_separation_J_per_m2": "The energy to part the interface into two relaxed slabs, with the film still strained.", "shortest_distance_across_A": "The shortest distance between an atom of the substrate and one of the film.", "interface_dipole_eV": "How far joining raises the film's levels against the substrate's, from where a common vacuum level puts them."}, "search": ["the learned potential PET-MAD, with D3's dispersion, relaxed 32 placings, and has a work of separation of 1.68 J/m² for this one, against its own bare slabs", "ZnPtF₆ ends, before relaxing and in one cell of its face, in F, F₂ at 1.2 Å, ZnPt at 1.8 Å, F₂ at 2.4 Å (the cut goes through a plane of F₂, and leaves it partly filled, with F)", "SiO₂ ends, before relaxing and in one cell of its face, in O, SiO at 1.5 Å, SiO₂ at 2.0 Å, SiO₂ at 2.5 Å", "SiO₂ is chiral, and the search may have laid it in either hand"], "other_endings": [], "bonding": "shortest distance across 1.57 Å (Si–F, the film's atom first); contacts within 1.17 times their covalent radii and 0.7 Å of both atoms' shortest: Si–F 2.5 per nm² at 1.57–1.66 Å, O–Zn 1.3 per nm² at 1.85 Å, O–Pt 1.3 per nm² at 1.97 Å", "structure": {"cell_A": [[4.885, 0.0, 0.0], [0.0, 16.156, 0.0], [0.0, 0.0, 50.4]], "symbols": "F F F Zn Pt F F F F F F Zn Pt F F F F F F Zn Pt F F F F F F Zn Pt F F F F F F Zn Pt F F F F F F Zn Pt F F F F F F Zn Pt F F F F F F Zn Pt F F F F F F Zn Pt F F F F F F Zn Pt F F F F F F Zn Pt F F F F F F Zn Pt F F F F F F Zn Pt F F F F F F Zn Pt F F F F F F Zn Pt F F F O Si O O Si O O Si O O Si O O Si O O Si O O Si O O Si O O Si O O Si O O Si O O Si O O Si O O Si O O Si O O Si O O Si O O Si O O Si O O Si O O Si O O Si O O Si O O Si O O Si O O Si O O Si O O Si O O Si O O Si O O Si O O Si O O Si O O Si O O Si O O Si O O Si O O Si O O Si O O Si O", "substrate_atoms": 120, "positions_from_the_learned_potential_A": [[3.17, 4.91, 6.64], [0.87, 0.3, 7.81], [1.58, 3.0, 7.79], [0.08, 1.94, 8.55], [2.44, 4.66, 8.37], [3.28, 0.95, 8.92], [4.01, 3.64, 8.9], [1.68, 4.38, 10.19], [0.84, 1.69, 10.34], [3.33, 2.42, 11.46], [4.09, 5.15, 11.48], [2.43, 4.13, 12.04], [0.01, 1.43, 12.08], [0.8, 3.12, 12.64], [1.59, 0.46, 12.65], [4.09, 1.19, 13.83], [3.23, 3.89, 13.9], [0.85, 4.62, 15.08], [1.64, 1.96, 15.09], [0.0, 0.95, 15.67], [2.44, 3.65, 15.67], [3.24, 5.33, 16.24], [4.03, 2.68, 16.26], [1.65, 3.4, 17.44], [0.79, 0.72, 17.5], [3.3, 1.45, 18.68], [4.09, 4.18, 18.69], [2.46, 3.16, 19.33], [4.88, 0.48, 19.25], [0.8, 2.16, 19.84], [1.57, 4.88, 19.88], [4.01, 0.27, 20.98], [3.16, 2.97, 21.28], [0.74, 3.7, 22.39], [1.51, 1.06, 22.35], [4.82, 0.06, 22.76], [2.28, 2.7, 23.05], [3.2, 4.31, 23.72], [3.82, 1.65, 23.58], [2.72, 0.04, 25.37], [3.17, 10.29, 6.64], [0.87, 5.69, 7.81], [1.58, 8.38, 7.79], [0.08, 7.33, 8.55], [2.44, 10.05, 8.37], [3.28, 6.34, 8.92], [4.01, 9.02, 8.9], [1.68, 9.76, 10.19], [0.84, 7.07, 10.34], [3.33, 7.8, 11.46], [4.09, 10.53, 11.48], [2.43, 9.52, 12.04], [0.01, 6.82, 12.08], [0.8, 8.5, 12.64], [1.59, 5.85, 12.65], [4.09, 6.57, 13.83], [3.23, 9.28, 13.9], [0.85, 10.0, 15.08], [1.64, 7.35, 15.09], [0.0, 6.34, 15.67], [2.44, 9.03, 15.67], [3.24, 10.72, 16.24], [4.03, 8.06, 16.26], [1.65, 8.79, 17.44], [0.79, 6.11, 17.5], [3.3, 6.83, 18.68], [4.09, 9.56, 18.69], [2.43, 8.56, 19.25], [4.88, 5.86, 19.26], [0.81, 7.53, 19.86], [1.6, 10.27, 19.86], [4.05, 5.62, 21.02], [3.11, 8.12, 21.18], [0.94, 8.89, 22.37], [1.67, 6.23, 22.69], [4.73, 5.33, 22.83], [2.54, 7.99, 22.99], [3.32, 9.7, 23.33], [4.16, 7.02, 23.6], [2.28, 7.89, 25.09], [3.17, 15.68, 6.64], [0.87, 11.07, 7.81], [1.58, 13.77, 7.79], [0.08, 12.72, 8.55], [2.44, 15.43, 8.37], [3.28, 11.72, 8.92], [4.01, 14.41, 8.9], [1.68, 15.15, 10.19], [0.84, 12.46, 10.34], [3.33, 13.19, 11.46], [4.09, 15.92, 11.48], [2.43, 14.9, 12.04], [0.01, 12.21, 12.08], [0.8, 13.89, 12.64], [1.59, 11.23, 12.65], [4.09, 11.96, 13.83], [3.23, 14.66, 13.9], [0.85, 15.39, 15.08], [1.64, 12.73, 15.09], [0.0, 11.73, 15.67], [2.44, 14.42, 15.67], [3.24, 16.1, 16.24], [4.03, 13.45, 16.26], [1.65, 14.17, 17.44], [0.79, 11.49, 17.5], [3.3, 12.22, 18.68], [4.09, 14.95, 18.69], [2.43, 13.94, 19.24], [0.01, 11.24, 19.28], [0.81, 12.92, 19.84], [1.57, 15.67, 19.85], [4.2, 10.92, 21.07], [3.31, 13.71, 20.99], [0.97, 14.55, 22.32], [1.72, 11.84, 22.2], [0.19, 10.76, 22.97], [2.55, 13.49, 22.79], [3.42, 15.11, 23.39], [4.11, 12.5, 23.33], [1.9, 13.33, 24.55], [4.41, 7.07, 43.76], [4.05, 5.46, 43.13], [3.33, 3.92, 43.52], [0.7, 5.03, 42.82], [0.46, 8.44, 43.03], [4.17, 9.49, 42.74], [1.69, 9.56, 43.38], [2.92, 10.54, 42.75], [3.06, 5.86, 41.9], [1.1, 7.53, 41.85], [1.46, 5.95, 41.73], [2.77, 2.87, 41.16], [0.8, 5.44, 40.38], [3.15, 10.45, 39.63], [2.8, 8.87, 39.62], [4.71, 10.58, 39.13], [0.11, 6.02, 39.06], [3.44, 6.43, 39.01], [0.99, 7.28, 38.61], [2.55, 7.7, 38.56], [2.27, 3.14, 38.49], [0.34, 4.84, 37.99], [0.73, 3.28, 38.04], [2.95, 8.25, 37.09], [0.5, 2.7, 36.56], [3.17, 7.67, 35.6], [2.78, 6.11, 35.65], [4.71, 7.81, 35.16], [0.11, 3.25, 35.09], [3.44, 3.66, 35.03], [0.99, 4.51, 34.64], [2.55, 4.93, 34.59], [2.27, 8.45, 34.52], [0.34, 10.15, 34.02], [0.73, 8.59, 34.07], [2.95, 5.48, 33.12], [0.5, 8.01, 32.58], [3.17, 4.89, 31.63], [2.78, 3.34, 31.68], [4.71, 5.04, 31.19], [0.11, 8.55, 31.11], [3.44, 8.97, 31.06], [0.99, 9.82, 30.67], [2.55, 10.24, 30.62], [2.27, 5.68, 30.55], [0.34, 7.37, 30.04], [0.71, 5.81, 30.08], [2.98, 10.75, 29.16], [0.34, 5.21, 28.61], [3.23, 10.31, 27.62], [2.81, 8.73, 27.51], [4.79, 10.39, 27.27], [4.86, 5.76, 27.12], [3.31, 6.21, 26.9], [0.83, 7.11, 26.91], [2.36, 7.48, 26.68], [2.38, 3.22, 26.84], [0.36, 4.65, 26.01], [0.95, 3.12, 26.09], [0.69, 10.43, 24.73], [4.41, 15.15, 43.76], [4.05, 13.54, 43.13], [3.33, 12.0, 43.52], [0.7, 13.11, 42.82], [0.46, 0.36, 43.03], [4.17, 1.41, 42.74], [1.69, 1.48, 43.38], [2.92, 2.46, 42.75], [3.06, 13.94, 41.9], [1.1, 15.61, 41.85], [1.46, 14.03, 41.73], [2.77, 10.95, 41.16], [0.8, 13.51, 40.38], [3.15, 2.37, 39.63], [2.8, 0.79, 39.62], [4.71, 2.5, 39.13], [0.11, 14.1, 39.06], [3.44, 14.51, 39.01], [0.99, 15.36, 38.61], [2.55, 15.78, 38.56], [2.27, 11.22, 38.49], [0.34, 12.92, 37.99], [0.73, 11.36, 38.04], [2.95, 0.17, 37.09], [0.5, 10.78, 36.56], [3.17, 15.74, 35.6], [2.78, 14.19, 35.65], [4.71, 15.88, 35.16], [0.11, 11.32, 35.09], [3.44, 11.74, 35.03], [0.99, 12.59, 34.64], [2.55, 13.01, 34.59], [2.27, 0.37, 34.52], [0.34, 2.07, 34.02], [0.73, 0.51, 34.07], [2.95, 13.55, 33.12], [0.5, 16.08, 32.58], [3.17, 12.97, 31.63], [2.78, 11.42, 31.68], [4.71, 13.11, 31.19], [0.11, 0.48, 31.11], [3.44, 0.89, 31.06], [0.99, 1.74, 30.67], [2.55, 2.16, 30.62], [2.27, 13.75, 30.55], [0.35, 15.46, 30.05], [0.72, 13.89, 30.09], [3.15, 2.74, 29.23], [0.44, 13.29, 28.64], [3.31, 2.22, 27.7], [2.75, 0.7, 27.78], [4.8, 2.29, 27.05], [4.88, 13.87, 27.19], [3.34, 14.36, 27.21], [0.88, 15.19, 26.86], [2.42, 15.61, 26.8], [2.3, 11.2, 26.67], [0.15, 12.68, 26.14], [0.77, 11.18, 26.1], [1.19, 2.41, 24.67]], "relaxed_positions_A": [[3.17, 4.91, 6.64], [0.87, 0.3, 7.81], [1.58, 3.0, 7.79], [0.08, 1.94, 8.55], [2.44, 4.66, 8.37], [3.28, 0.95, 8.92], [4.01, 3.64, 8.9], [1.68, 4.38, 10.19], [0.84, 1.69, 10.34], [3.33, 2.42, 11.46], [4.09, 5.15, 11.48], [2.43, 4.13, 12.04], [0.01, 1.43, 12.08], [0.8, 3.12, 12.64], [1.59, 0.46, 12.65], [4.09, 1.19, 13.83], [3.23, 3.89, 13.9], [0.85, 4.62, 15.08], [1.64, 1.96, 15.09], [0.0, 0.95, 15.67], [2.44, 3.65, 15.67], [3.24, 5.33, 16.24], [4.03, 2.68, 16.26], [1.65, 3.4, 17.44], [0.79, 0.72, 17.5], [3.3, 1.45, 18.68], [4.09, 4.18, 18.69], [2.46, 3.15, 19.34], [4.87, 0.48, 19.25], [0.78, 2.16, 19.83], [1.57, 4.89, 19.86], [4.02, 0.28, 20.98], [3.15, 2.99, 21.26], [0.74, 3.73, 22.37], [1.5, 1.09, 22.33], [4.82, 0.07, 22.77], [2.27, 2.72, 23.03], [3.18, 4.33, 23.7], [3.8, 1.66, 23.56], [2.75, 0.04, 25.37], [3.17, 10.29, 6.64], [0.87, 5.69, 7.81], [1.58, 8.38, 7.79], [0.08, 7.33, 8.55], [2.44, 10.05, 8.37], [3.28, 6.34, 8.92], [4.01, 9.02, 8.9], [1.68, 9.76, 10.19], [0.84, 7.07, 10.34], [3.33, 7.8, 11.46], [4.09, 10.53, 11.48], [2.43, 9.52, 12.04], [0.01, 6.82, 12.08], [0.8, 8.5, 12.64], [1.59, 5.85, 12.65], [4.09, 6.57, 13.83], [3.23, 9.28, 13.9], [0.85, 10.0, 15.08], [1.64, 7.35, 15.09], [0.0, 6.34, 15.67], [2.44, 9.03, 15.67], [3.24, 10.72, 16.24], [4.03, 8.06, 16.26], [1.65, 8.79, 17.44], [0.79, 6.11, 17.5], [3.3, 6.83, 18.68], [4.09, 9.56, 18.69], [2.44, 8.57, 19.26], [4.88, 5.86, 19.25], [0.79, 7.53, 19.84], [1.59, 10.26, 19.85], [4.07, 5.62, 21.01], [3.07, 8.1, 21.17], [0.95, 8.91, 22.37], [1.65, 6.26, 22.72], [4.71, 5.34, 22.85], [2.53, 8.02, 22.99], [3.33, 9.72, 23.28], [4.15, 7.04, 23.59], [2.31, 7.97, 25.05], [3.17, 15.68, 6.64], [0.87, 11.07, 7.81], [1.58, 13.77, 7.79], [0.08, 12.72, 8.55], [2.44, 15.43, 8.37], [3.28, 11.72, 8.92], [4.01, 14.41, 8.9], [1.68, 15.15, 10.19], [0.84, 12.46, 10.34], [3.33, 13.19, 11.46], [4.09, 15.92, 11.48], [2.43, 14.9, 12.04], [0.01, 12.21, 12.08], [0.8, 13.89, 12.64], [1.59, 11.23, 12.65], [4.09, 11.96, 13.83], [3.23, 14.66, 13.9], [0.85, 15.39, 15.08], [1.64, 12.73, 15.09], [0.0, 11.73, 15.67], [2.44, 14.42, 15.67], [3.24, 16.1, 16.24], [4.03, 13.45, 16.26], [1.65, 14.17, 17.44], [0.79, 11.49, 17.5], [3.3, 12.22, 18.68], [4.09, 14.95, 18.69], [2.43, 13.94, 19.25], [0.0, 11.24, 19.27], [0.8, 12.92, 19.82], [1.57, 15.67, 19.84], [4.2, 10.92, 21.06], [3.31, 13.72, 20.97], [0.94, 14.56, 22.3], [1.71, 11.85, 22.18], [0.19, 10.81, 22.98], [2.53, 13.5, 22.77], [3.37, 15.15, 23.35], [4.1, 12.53, 23.3], [1.89, 13.35, 24.53], [4.42, 7.08, 43.73], [4.05, 5.48, 43.1], [3.33, 3.94, 43.49], [0.7, 5.05, 42.79], [0.46, 8.46, 43.0], [4.17, 9.5, 42.71], [1.69, 9.57, 43.35], [2.92, 10.55, 42.72], [3.06, 5.87, 41.86], [1.1, 7.55, 41.81], [1.46, 5.97, 41.7], [2.77, 2.89, 41.13], [0.8, 5.45, 40.34], [3.15, 10.46, 39.6], [2.8, 8.89, 39.58], [4.71, 10.59, 39.09], [0.11, 6.03, 39.02], [3.44, 6.45, 38.97], [1.0, 7.3, 38.58], [2.55, 7.72, 38.53], [2.27, 3.15, 38.45], [0.34, 4.85, 37.96], [0.73, 3.3, 38.01], [2.95, 8.26, 37.06], [0.5, 2.71, 36.52], [3.17, 7.68, 35.57], [2.78, 6.12, 35.62], [4.71, 7.82, 35.12], [0.11, 3.26, 35.05], [3.44, 3.68, 35.0], [1.0, 4.53, 34.6], [2.55, 4.94, 34.55], [2.27, 8.46, 34.48], [0.34, 10.16, 33.99], [0.73, 8.6, 34.04], [2.95, 5.49, 33.09], [0.5, 8.02, 32.55], [3.17, 4.91, 31.6], [2.78, 3.35, 31.65], [4.71, 5.05, 31.15], [0.11, 8.57, 31.08], [3.44, 8.99, 31.03], [1.0, 9.83, 30.63], [2.55, 10.25, 30.58], [2.27, 5.69, 30.51], [0.34, 7.39, 30.0], [0.71, 5.82, 30.06], [2.98, 10.77, 29.13], [0.35, 5.23, 28.57], [3.24, 10.31, 27.6], [2.8, 8.73, 27.5], [4.8, 10.37, 27.24], [4.87, 5.76, 27.08], [3.32, 6.21, 26.84], [0.84, 7.1, 26.82], [2.37, 7.49, 26.65], [2.38, 3.2, 26.78], [0.36, 4.64, 25.96], [0.94, 3.11, 26.07], [0.71, 10.42, 24.71], [4.42, 15.16, 43.73], [4.05, 13.56, 43.1], [3.33, 12.02, 43.49], [0.7, 13.13, 42.79], [0.46, 0.38, 43.0], [4.17, 1.43, 42.71], [1.69, 1.49, 43.35], [2.92, 2.47, 42.72], [3.06, 13.95, 41.86], [1.1, 15.63, 41.81], [1.46, 14.04, 41.7], [2.77, 10.96, 41.13], [0.8, 13.53, 40.34], [3.15, 2.39, 39.6], [2.8, 0.81, 39.58], [4.71, 2.51, 39.09], [0.11, 14.11, 39.02], [3.44, 14.53, 38.97], [1.0, 15.38, 38.58], [2.55, 15.79, 38.53], [2.27, 11.23, 38.45], [0.34, 12.93, 37.96], [0.73, 11.37, 38.01], [2.95, 0.18, 37.06], [0.5, 10.79, 36.52], [3.17, 15.76, 35.57], [2.78, 14.2, 35.62], [4.71, 15.9, 35.12], [0.11, 11.34, 35.05], [3.44, 11.76, 35.0], [1.0, 12.61, 34.6], [2.55, 13.02, 34.55], [2.27, 0.38, 34.48], [0.34, 2.08, 33.99], [0.73, 0.53, 34.04], [2.95, 13.57, 33.09], [0.5, 16.1, 32.55], [3.17, 12.99, 31.6], [2.78, 11.43, 31.65], [4.71, 13.13, 31.15], [0.11, 0.49, 31.08], [3.44, 0.91, 31.03], [1.0, 1.76, 30.63], [2.55, 2.17, 30.58], [2.27, 13.77, 30.51], [0.34, 15.47, 30.01], [0.73, 13.91, 30.07], [3.14, 2.76, 29.19], [0.47, 13.29, 28.61], [3.3, 2.21, 27.67], [2.74, 0.7, 27.77], [4.79, 2.28, 27.02], [4.89, 13.86, 27.17], [3.35, 14.36, 27.19], [0.89, 15.18, 26.81], [2.43, 15.61, 26.79], [2.32, 11.19, 26.64], [0.15, 12.67, 26.12], [0.77, 11.17, 26.09], [1.16, 2.4, 24.63]], "largest_force_eV_per_A": 0.042}, "notes_on_the_results": {"warnings": ["ZnPtF₆'s bare levels, and so the dipole, are those of its partly filled plane, and may be far from a real surface's. So may the line-up, where the crystals hardly bond.", "The joined cell has rearranged, moving an atom of F in ZnPtF₆ by 2.8 Å, and another search could end elsewhere.", "The crystals have begun to react or mix, and the values include that. These atoms have lost at least half of their shortest bonds to their own crystal, and are bonded to the other: 1 F of ZnPtF₆ (from Pt to Si).", "Alone, the slab of SiO₂ has rearranged, moving an atom of O by 2.8 Å. Its bare levels are that slab's, and the work is measured against it.", "The joined cell is the search's own, and wasn't started again from the lower bare film, so it may not be the lowest. A lower one would have a higher work, and could have another line-up and dipole.", "The comparison with measurements had each search's own bare slabs and joined cell, so it doesn't test a work that is found this way."]}, "run_times": ["structure search with the learned potential PET-MAD and D3 (240 atoms): 1,036 s on 16 vCPUs (AMD EPYC).", "r²SCAN+rVV10 potentials and edges of a bulk crystal in our DFT code, 2 runs (8 to 12 atoms): 4 to 7 s each on 16 vCPUs (AMD EPYC).", "HSE06 band edges of a bulk crystal in our DFT code, 2 runs (8 to 12 atoms): 8 to 16 s each on 16 vCPUs (AMD EPYC, Intel Xeon).", "r²SCAN+rVV10 relaxation of a slab in our DFT code, 3 runs (120 to 240 atoms): 126 to 1,364 s each on 16 vCPUs (AMD EPYC).", "r²SCAN+rVV10 single point of a slab in our DFT code, 3 runs (120 to 240 atoms): 64 to 331 s each on 16 vCPUs (AMD EPYC).", "r²SCAN+rVV10 relaxation of the film that starts from the table's slab in our DFT code (120 atoms): 148 s on 16 vCPUs (Intel Xeon).", "r²SCAN+rVV10 single point of the film that starts from the table's slab in our DFT code (120 atoms): 92 s on 16 vCPUs (Intel Xeon).", "HSE06 band edges of ZnPtF₆, at listed points and over the zone, in our DFT code (8 atoms): 18 s on 16 vCPUs (AMD EPYC).", "HSE06 band edges of SiO₂, at listed points and over the zone, in our DFT code (12 atoms): 13 s on 16 vCPUs (AMD EPYC)."]}